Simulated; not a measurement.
{"what": "One Ar atom of 25 eV hits a rearranged form of amorphous Al₂O₃ with F, along the normal, as an ion from a plasma would", "aimed_at": "point 2 of an evenly scattered sequence", "series": "Other records change one of the energy, the projectile, the angle, the aim and the surface.", "method": "Born–Oppenheimer dynamics on r²SCAN forces from plane-wave PAW DFT in VASP, at a cutoff of 400 eV, with the PAW files Al_GW, O_GW_new, H_GW, F_GW_new and Ar_GW, the Γ point, Gaussian smearing of 0.08 eV and no dipole correction. Our script moved the atoms by velocity Verlet, with a varying time step. The slab was relaxed in r²SCAN, to forces of 0.04 eV/Å, and starts at rest, with no thermal or zero-point motion. The Ar arrives as a neutral atom with 25 eV far from the surface, and stands for an ion that has been neutralised on its way in. The atoms at the slab's back are on weak springs, with friction and a mass of at least 16 daltons, so that they take up the shock as a deep solid would. Atoms over 6.0 Å to the side of the first contact have a weaker friction, which takes up what would have spread sideways, unless the projectile has touched them or they're off their sites. Spin-polarised states are tried as atoms come loose. They're also tried every 70 steps while a bond is broken. If a trial's state is lower, and the atom or group that gains the moment is loose, that gets the difference back as motion, having been pulled back by too high a state. Otherwise the difference is lost. Whatever comes clear of the slab is taken out of the cell, and its energy is corrected for the rest of its way by calculating it and the slab apart. The run ends 60 fs after the last atom had 1 eV or was on its way out, or at a limit of time or steps. It goes on for up to 510 fs after the hardest collision while a halogen, or a projectile heavier than He, is driven in and most of the energy is potential, since it may then rebound. If a bond has changed, an atom other than H is over 2 Å from its place, or the slab has gained or lost an atom, it's then relaxed with its back held, which is a sudden quench.", "surface": "The slab was cut from a glass that the learned potential PET-MAD-S 1.6 quenched from the melt, and that r²SCAN+rVV10 relaxed to zero stress. Its lower part is held, and carries three split water molecules. That potential placed the water, and annealed the slab, and r²SCAN+rVV10 then chose among several forms. The top's F atoms took the places of the hydroxyls from four split water molecules. This is one patch of 1.1 nm² of one glass, whose sites differ from each other and from other patches'. All that, and any count in its name, describes the surface as it was first made. A further search with nothing added, on learned potentials and then in DFT, found a rearranged form, which is the start here. Its energy against the first, in eV a cell, is -1.16 in r²SCAN+rVV10, -1.45 in RPBE and -1.20 in rev-vdW-DF2. Back bonds broken: 5 Al–O and 3 Al–F. New ones: 3 Al–F and 3 Al–O. Some F has gone into the slab, down to 3.6 Å under its top cation. A real surface needn't have this form. For this impact it was repeated sideways, to 2 times the area. The cell is Al₇₂O₁₀₆F₁₆H₁₂, over 222 Å², and 11.4 Å thick. Here only 60 atoms count as its back, and the rest are free.", "known_errors": "This is one trajectory, and no yield or mean. The first collision changes smoothly with the aim and the energy, but what leaves and what damage stays can change wholly with a shift of a few tenths of an Å, as a real surface's vibrations would bring. The surface is undamaged, where one under a plasma is soon disordered. The electrons stay in their ground state, so an ion's neutralisation energy and any heating of the electrons are left out. Along the part of its path that lies no more than 1 Å outside the slab, Lindhard and Scharff's formula puts the projectile's loss to them at 1.6 eV (7% of its energy), which is only a rough guide for so slow an atom, and ignores the slab's gap, which should lessen it. The usual cells' sizes and frictions were tested with the learned potential NEP89 and a ZBL repulsion, on 780 impacts of Ar at 25 to 75 eV on 13 surfaces, against cells of about 800 to 1,500 atoms, which for the amorphous ones were wider but no deeper. The projectile's fate was the same in 97%, and the energy that it kept differed by a mean 0.4% of the impact's. Where either cell lost an atom off its top, both lost as many in about 70%. The counts of broken bonds differed by 28% of their mean. This sort of impact hasn't been checked against measurements.", "depths": "Depths count down from the host's top, which is the highest atom of its own elements in the slab at rest, outside any loose molecule, and are negative above that. Bonds are judged by distance.", "first_atoms_near_the_line_of_flight_in_r²SCAN": [{"atom": "Al", "depth_Å": 1.6, "off_the_line_by_Å": 0.41, "bonded_to": "4 O", "its_shortest_bond_Å": 1.75, "Bader_charge_e": 2.49}, {"atom": "O", "depth_Å": 0.84, "off_the_line_by_Å": 1.94, "bonded_to": "3 Al", "its_shortest_bond_Å": 1.82, "Bader_charge_e": -1.66}, {"atom": "O", "depth_Å": 1.28, "off_the_line_by_Å": 1.5, "bonded_to": "3 Al", "its_shortest_bond_Å": 1.77, "Bader_charge_e": -1.65}, {"atom": "O", "depth_Å": 1.13, "off_the_line_by_Å": 1.73, "bonded_to": "3 Al", "its_shortest_bond_Å": 1.78, "Bader_charge_e": -1.67}], "outcome_in_r²SCAN": "The Ar is reflected, and keeps 1.51 eV (6.0% of its energy). Nothing else leaves within 261 fs. No bond is left broken or new.", "the_trajectory_in_r²SCAN": {"fs": 261, "steps": 110, "the_projectile's_greatest_depth_Å": 0.45, "its_closest_approaches_Å": {"Al": 1.54, "F": 3.15, "O": 1.96}, "what_came_clear": [{"what": "Ar", "through": "the top", "clear_after_fs": 201, "kinetic_energy_far_away_eV": 1.51, "degrees_from_the_normal": 40, "turned_by_degrees": 140, "cost_of_the_rest_of_its_way_when_taken_out_eV": 0.02}], "greatest_kinetic_energy_of_one_of_the_slab's_atoms_eV": {"Al": {"in_the_trajectory": 7.2, "from_a_head-on_collision_of_two_free_atoms": 24.06}, "O": {"in_the_trajectory": 5.16, "from_a_head-on_collision_of_two_free_atoms": 20.42}, "F": {"in_the_trajectory": 1.99, "from_a_head-on_collision_of_two_free_atoms": 21.84}}, "where_the_energy_is_at_the_end_eV": {"the_motion_of_all_that_left": 1.51, "the_motion_of_all_that_stayed": 7.69, "potential_energy": 7.99, "taken_up_by_friction": 8.04, "lost_by_the_total's_error": -0.23}, "some_steps": {"columns": ["fs", "the projectile's depth, Å", "its kinetic energy, eV", "its nearest atom, Å", "the slab's kinetic energy, eV", "the potential energy, eV"], "rows": [[1.2, -2.24, 25.05, "F 3.30", 0.0, -0.05], [7.1, -1.59, 24.99, "O 3.11", 0.0, 0.01], [13.0, -0.94, 24.31, "Al 2.57", 0.01, 0.68], [19.0, -0.31, 20.77, "Al 1.96", 0.18, 4.02], [25.4, 0.22, 7.7, "Al 1.54", 3.65, 13.69], [28.3, 0.36, 2.63, "Al 1.59", 8.74, 13.57], [55.7, 0.29, 1.36, "O 2.65", 11.29, 12.27], [80.2, -0.07, 1.45, "O 2.87", 9.49, 13.05], [103.1, -0.49, 1.48, "O 2.96", 7.58, 14.06], [126.6, -0.95, 1.52, "O 3.21", 8.11, 12.66], [174.5, -1.96, 1.53, "O 3.50", 7.9, 11.02], [198.5, -2.46, 1.53, "O 3.71", 7.97, 10.07], [240.5, null, null, null, 7.23, 9.25]]}}, "the_hardest_collision": {"about": "The step with the greatest force on the projectile, before anything had left. Its potential energy counts from the slab at rest and the projectile far away, and is a single point in each method on r²SCAN's structures.", "fs": 25.4, "depth_Å": 0.22, "nearest_atom": "Al", "distance_Å": 1.54, "r²SCAN_force_eV_per_Å": 41.9, "the_projectile's_kinetic_energy_eV": 7.7, "potential_energy_eV": {"r²SCAN": 13.69, "r²SCAN+rVV10": 13.52, "PBEsol": 13.13, "RPBE": 14.47}, "the_methods'_spread": "1.34 eV, which is 5% of the impact's energy"}, "starting_structure": {"about": "36 atoms at and beneath the first contact, relaxed in r²SCAN. All places are in Cartesian Å, with x and y from the aim, and z from the host's top. The line of flight crosses x = y = 0 at z = 3.35.", "cell": [[10.29, 10.699, 0.0], [-10.437, 10.699, 0.0], [0.0, 0.0, 25.4]], "r²SCAN_gap_on_these_k-points_eV": 4.71, "atoms": ["F -0.11 -3.15 1.28", "Al 0.65 -3.36 -0.18", "F 3.73 0.47 -0.18", "O 3.62 -2.07 -0.72", "O 0.96 -1.69 -0.84", "O -1.53 3.51 -0.87", "F -4.03 1.76 -0.88", "Al 2.49 -0.67 -0.97", "O -1.67 0.45 -1.13", "O 1.31 0.73 -1.28", "O -0.28 -4.46 -1.27", "O 1.33 3.77 -1.28", "O -1.82 -2.15 -1.32", "Al -2.32 2.09 -1.35", "O -4.56 -0.69 -1.50", "Al -0.29 4.48 -1.58", "Al -0.10 -0.40 -1.60", "Al 4.81 0.82 -1.61", "Al -2.84 -0.84 -1.72", "O 3.63 2.36 -2.01", "Al 1.85 2.22 -2.06", "Al -1.59 -3.65 -2.14", "O 3.49 -0.32 -2.53", "F 3.11 -3.01 -2.94", "O -2.42 2.33 -3.12", "O 0.01 -0.46 -3.35", "O -0.72 4.39 -3.34", "O -2.71 -0.57 -3.49", "F -0.95 -2.99 -3.60", "O 1.14 2.23 -3.73", "Al -3.22 1.04 -3.98", "Al 3.72 -0.30 -4.34", "Al -1.19 -1.23 -4.49", "Al 0.71 0.68 -4.73", "O 2.08 -0.68 -4.90", "O -1.04 0.47 -5.32"]}, "run_times": ["r²SCAN relaxation in VASP (206 atoms): 4,001 s on 32 vCPUs (AMD EPYC).", "single points of a free atom or molecule in VASP, in several spin states (r²SCAN) (1 atoms): 32 s on 16 vCPUs (AMD EPYC).", "a leg of a r²SCAN trajectory in VASP, 3 runs (207 atoms): 2,101 to 7,437 s each on 32 vCPUs (AMD EPYC, Intel Xeon).", "single points in VASP (r²SCAN, r²SCAN+rVV10, PBEsol, RPBE), 2 runs (206 to 207 atoms): 693 to 843 s each on 32 vCPUs (AMD EPYC).", "single points of a free atom or molecule in VASP, in several spin states (r²SCAN, r²SCAN+rVV10, PBEsol, RPBE) (1 atoms): 54 s on 16 vCPUs (AMD EPYC).", "r²SCAN relaxation in VASP, after an impact (206 atoms): 3,169 s on 32 vCPUs (Intel Xeon).", "r²SCAN single point in VASP, with Bader's charges by critic2 (206 atoms): 301 s on 32 vCPUs (AMD EPYC)."]}